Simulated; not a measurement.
{"series": "Defects on a site of F in fluorite-type CaF2, at the charge -1", "what_changes": "the guest", "about": "These values are gathered from the members' own records, and the series may have further members that aren't given here. A pair of members is compared in the methods that have both. The methods disagree on it if two put it in opposite orders, each by more than any stated margin, and it's otherwise too close to tell if one is within that margin. Signs are counted likewise. A percentage is null where the mean size is within the margin. Agreement between methods doesn't show that they're right.", "quantities": [{"quantity": "the relaxation volume with the Fermi level tied to the valence band's edge, in Å³", "methods_and_checks": ["Plane-wave PAW DFT, from supercells' stresses, with each method on its own lattice. Against measurements, and as a share of their mean size, HSE06 missed the volumes of 12 dopants in Si, Ge, GaAs and diamond by 20% on average, the pressure shifts of 16 levels in Si, Ge, GaAs and InP by 19%, and the traceless dipoles of 6 defects in Si and diamond by 26%, with every clear sign right. Most of those levels' shifts are largely the band's own. No other host was checked, and so no oxide or nitride."], "members": [{"member": "O on a site of F", "HSE06": 6.0, "DD-r²SCAN": 5.6, "r²SCAN": 5.5}, {"member": "a vacancy of F", "HSE06": 9.7, "DD-r²SCAN": 9.1, "r²SCAN": 8.7}], "agreement": {"margin": 0.7, "all methods": {"on_each_member's_sign": {"agree": 2, "disagree": 0}, "on_each_pair's_order": {"agree": 1, "disagree": 0}}, "DD-r²SCAN against HSE06": {"on_each_member's_sign": {"agree": 2, "disagree": 0}, "on_each_pair's_order": {"agree": 1, "disagree": 0}, "mean_difference": -0.5, "mean_absolute_difference_as_percent_of_the_mean_size": 6.4, "mean_absolute_difference_in_changes_between_members_as_percent_of_their_mean_size": 5.4}, "r²SCAN against HSE06": {"on_each_member's_sign": {"agree": 2, "disagree": 0}, "on_each_pair's_order": {"agree": 1, "disagree": 0}, "mean_difference": -0.75, "mean_absolute_difference_as_percent_of_the_mean_size": 9.6, "mean_absolute_difference_in_changes_between_members_as_percent_of_their_mean_size": 13.5}}}]}